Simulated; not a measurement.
{"series": "On bare CaO(100), one Ca atom takes 2 Cl and then one NH₃ after another", "what_changes": "their number", "about": "These values are gathered from the members' own records, and the series may have further members that aren't given here. A pair of members is compared in the methods that have both. The methods disagree on it if two put it in opposite orders, each by more than any stated margin, and it's otherwise too close to tell if one is within that margin. Signs are counted likewise. A percentage is null where the mean size is within the margin. Agreement between methods doesn't show that they're right.", "quantities": [{"quantity": "the energy to take up the last ligand, in eV", "methods_and_checks": ["A model of a step in thermal atomic layer etching. Materials and reagents are varied systematically, so this pair needn't be a known or workable etch. Each value is the energy of its equation's right side less the left, so a large positive one is a very unfavourable step. What isn't in square brackets is a gas. Each gas is the one written molecule, though some would condense or form dimers, as those of Al and Ga do strongly. Plane-wave PAW DFT, with no zero-point terms. Learned potentials proposed the structures, r²SCAN+rVV10 converged them, and any other method is a single point on those. RPBE has no dispersion term, so can put a state that dispersion binds, as it does a large adsorbed molecule, far too high. This sort of step hasn't been checked against measurements on surfaces. With two or more ligands on the atom, one search alone can miss a far lower form. "], "members": [{"member": "1", "note": "[Ca with 2 Cl, 2 H] + NH₃ → [Ca with 2 Cl and 1 NH₃, 2 H]. By a learned potential, the surface with 2 Cl and 1 NH₃ on its Ca atom and 2 H on its O atoms is metastable by about 1.1 eV.", "r²SCAN+rVV10": -0.18, "HSE06-D3(BJ)": -0.12, "rev-vdW-DF2": -0.14, "RPBE": 0.04, "ωB97M-V": -0.21}, {"member": "2", "note": "[Ca with 2 Cl and 1 NH₃, 2 H] + NH₃ → [Ca with 2 Cl and 2 NH₃, 2 H]. With 2 Cl and 2 NH₃, the Ca atom has moved 3.0 Å from its site, and is already partly removed. By a learned potential, the surface with 2 Cl and 2 NH₃ on its Ca atom and 2 H on its O atoms is metastable by about 1.4 eV.", "r²SCAN+rVV10": -0.47, "HSE06-D3(BJ)": -0.45, "rev-vdW-DF2": -0.45, "RPBE": -0.15, "ωB97M-V": -0.4}], "agreement": {"margin": 0.03, "all methods but RPBE": {"on_each_member's_sign": {"agree": 2, "disagree": 0}, "on_each_pair's_order": {"agree": 1, "disagree": 0}}, "all methods": {"on_each_member's_sign": {"agree": 1, "disagree": 1}, "on_each_pair's_order": {"agree": 1, "disagree": 0}}, "HSE06-D3(BJ) against r²SCAN+rVV10": {"on_each_member's_sign": {"agree": 2, "disagree": 0}, "on_each_pair's_order": {"agree": 1, "disagree": 0}, "mean_difference": 0.04, "mean_absolute_difference_as_percent_of_the_mean_size": 12.3, "mean_absolute_difference_in_changes_between_members_as_percent_of_their_mean_size": 13.8}, "rev-vdW-DF2 against r²SCAN+rVV10": {"on_each_member's_sign": {"agree": 2, "disagree": 0}, "on_each_pair's_order": {"agree": 1, "disagree": 0}, "mean_difference": 0.03, "mean_absolute_difference_as_percent_of_the_mean_size": 9.2, "mean_absolute_difference_in_changes_between_members_as_percent_of_their_mean_size": 6.9}, "ωB97M-V against r²SCAN+rVV10": {"on_each_member's_sign": {"agree": 2, "disagree": 0}, "on_each_pair's_order": {"agree": 1, "disagree": 0}, "mean_difference": 0.02, "mean_absolute_difference_as_percent_of_the_mean_size": 15.4, "mean_absolute_difference_in_changes_between_members_as_percent_of_their_mean_size": 34.5}, "RPBE against r²SCAN+rVV10": {"on_each_member's_sign": {"agree": 1, "disagree": 1}, "on_each_pair's_order": {"agree": 1, "disagree": 0}, "mean_difference": 0.27, "mean_absolute_difference_as_percent_of_the_mean_size": 83.1, "mean_absolute_difference_in_changes_between_members_as_percent_of_their_mean_size": 34.5}}}, {"quantity": "the energy for the atom to leave with its ligands, in eV", "methods_and_checks": ["A model of a step in thermal atomic layer etching. Materials and reagents are varied systematically, so this pair needn't be a known or workable etch. Each value is the energy of its equation's right side less the left, so a large positive one is a very unfavourable step. What isn't in square brackets is a gas. Each gas is the one written molecule, though some would condense or form dimers, as those of Al and Ga do strongly. Plane-wave PAW DFT, with no zero-point terms. Learned potentials proposed the structures, r²SCAN+rVV10 converged them, and any other method is a single point on those. RPBE has no dispersion term, so can put a state that dispersion binds, as it does a large adsorbed molecule, far too high. This sort of step hasn't been checked against measurements on surfaces. With two or more ligands on the atom, one search alone can miss a far lower form. "], "members": [{"member": "1", "note": "[Ca with 2 Cl and 1 NH₃, 2 H] → [vacancy, 2 H] + CaCl₂(NH₃). By a learned potential, the surface with 2 Cl and 1 NH₃ on its Ca atom and 2 H on its O atoms is metastable by about 1.1 eV.", "r²SCAN+rVV10": 3.68, "HSE06-D3(BJ)": 4.05, "rev-vdW-DF2": 3.29, "RPBE": 2.07, "ωB97M-V": 3.71}, {"member": "2", "note": "[Ca with 2 Cl and 2 NH₃, 2 H] → [vacancy, 2 H] + CaCl₂(NH₃)₂. With 2 Cl and 2 NH₃, the Ca atom has moved 3.0 Å from its site, and is already partly removed. By a learned potential, the surface with 2 Cl and 2 NH₃ on its Ca atom and 2 H on its O atoms is metastable by about 1.4 eV.", "r²SCAN+rVV10": 3.15, "HSE06-D3(BJ)": 3.52, "rev-vdW-DF2": 2.79, "RPBE": 1.45, "ωB97M-V": 3.12}], "agreement": {"margin": 0.03, "all methods but RPBE": {"on_each_member's_sign": {"agree": 2, "disagree": 0}, "on_each_pair's_order": {"agree": 1, "disagree": 0}}, "all methods": {"on_each_member's_sign": {"agree": 2, "disagree": 0}, "on_each_pair's_order": {"agree": 1, "disagree": 0}}, "HSE06-D3(BJ) against r²SCAN+rVV10": {"on_each_member's_sign": {"agree": 2, "disagree": 0}, "on_each_pair's_order": {"agree": 1, "disagree": 0}, "mean_difference": 0.37, "mean_absolute_difference_as_percent_of_the_mean_size": 10.8, "mean_absolute_difference_in_changes_between_members_as_percent_of_their_mean_size": 0.0}, "rev-vdW-DF2 against r²SCAN+rVV10": {"on_each_member's_sign": {"agree": 2, "disagree": 0}, "on_each_pair's_order": {"agree": 1, "disagree": 0}, "mean_difference": -0.375, "mean_absolute_difference_as_percent_of_the_mean_size": 11.0, "mean_absolute_difference_in_changes_between_members_as_percent_of_their_mean_size": 5.7}, "ωB97M-V against r²SCAN+rVV10": {"on_each_member's_sign": {"agree": 2, "disagree": 0}, "on_each_pair's_order": {"agree": 1, "disagree": 0}, "mean_difference": 0.0, "mean_absolute_difference_as_percent_of_the_mean_size": 0.9, "mean_absolute_difference_in_changes_between_members_as_percent_of_their_mean_size": 11.3}, "RPBE against r²SCAN+rVV10": {"on_each_member's_sign": {"agree": 2, "disagree": 0}, "on_each_pair's_order": {"agree": 1, "disagree": 0}, "mean_difference": -1.66, "mean_absolute_difference_as_percent_of_the_mean_size": 48.5, "mean_absolute_difference_in_changes_between_members_as_percent_of_their_mean_size": 17.0}}}, {"quantity": "the energy of the whole removal from this site, in eV", "methods_and_checks": ["A model of a step in thermal atomic layer etching. Materials and reagents are varied systematically, so this pair needn't be a known or workable etch. Each value is the energy of its equation's right side less the left, so a large positive one is a very unfavourable step. What isn't in square brackets is a gas. Each gas is the one written molecule, though some would condense or form dimers, as those of Al and Ga do strongly. Plane-wave PAW DFT, with no zero-point terms. Learned potentials proposed the structures, r²SCAN+rVV10 converged them, and any other method is a single point on those. RPBE has no dispersion term, so can put a state that dispersion binds, as it does a large adsorbed molecule, far too high. This sort of step hasn't been checked against measurements on surfaces. With two or more ligands on the atom, one search alone can miss a far lower form. "], "members": [{"member": "1", "note": "[surface] + 2 HCl + NH₃ → [vacancy, 2 H] + CaCl₂(NH₃).", "r²SCAN+rVV10": -0.94, "HSE06-D3(BJ)": -0.76, "rev-vdW-DF2": -0.79, "RPBE": -1.19, "ωB97M-V": -0.87}, {"member": "2", "note": "[surface] + 2 HCl + 2 NH₃ → [vacancy, 2 H] + CaCl₂(NH₃)₂.", "r²SCAN+rVV10": -1.93, "HSE06-D3(BJ)": -1.74, "rev-vdW-DF2": -1.73, "RPBE": -1.96, "ωB97M-V": -1.85}], "agreement": {"margin": 0.03, "all methods but RPBE": {"on_each_member's_sign": {"agree": 2, "disagree": 0}, "on_each_pair's_order": {"agree": 1, "disagree": 0}}, "all methods": {"on_each_member's_sign": {"agree": 2, "disagree": 0}, "on_each_pair's_order": {"agree": 1, "disagree": 0}}, "HSE06-D3(BJ) against r²SCAN+rVV10": {"on_each_member's_sign": {"agree": 2, "disagree": 0}, "on_each_pair's_order": {"agree": 1, "disagree": 0}, "mean_difference": 0.185, "mean_absolute_difference_as_percent_of_the_mean_size": 12.9, "mean_absolute_difference_in_changes_between_members_as_percent_of_their_mean_size": 1.0}, "rev-vdW-DF2 against r²SCAN+rVV10": {"on_each_member's_sign": {"agree": 2, "disagree": 0}, "on_each_pair's_order": {"agree": 1, "disagree": 0}, "mean_difference": 0.175, "mean_absolute_difference_as_percent_of_the_mean_size": 12.2, "mean_absolute_difference_in_changes_between_members_as_percent_of_their_mean_size": 5.1}, "ωB97M-V against r²SCAN+rVV10": {"on_each_member's_sign": {"agree": 2, "disagree": 0}, "on_each_pair's_order": {"agree": 1, "disagree": 0}, "mean_difference": 0.075, "mean_absolute_difference_as_percent_of_the_mean_size": 5.2, "mean_absolute_difference_in_changes_between_members_as_percent_of_their_mean_size": 1.0}, "RPBE against r²SCAN+rVV10": {"on_each_member's_sign": {"agree": 2, "disagree": 0}, "on_each_pair's_order": {"agree": 1, "disagree": 0}, "mean_difference": -0.14, "mean_absolute_difference_as_percent_of_the_mean_size": 9.8, "mean_absolute_difference_in_changes_between_members_as_percent_of_their_mean_size": 22.2}}}, {"quantity": "the energy of the whole removal from the bulk crystal, in eV", "methods_and_checks": ["A model of a step in thermal atomic layer etching. Materials and reagents are varied systematically, so this pair needn't be a known or workable etch. Each value is the energy of its equation's right side less the left, so a large positive one is a very unfavourable step. What isn't in square brackets is a gas. Each gas is the one written molecule, though some would condense or form dimers, as those of Al and Ga do strongly. Plane-wave PAW DFT, with no zero-point terms. Learned potentials proposed the structures, r²SCAN+rVV10 converged them, and any other method is a single point on those. RPBE has no dispersion term, so can put a state that dispersion binds, as it does a large adsorbed molecule, far too high. This sort of step hasn't been checked against measurements on surfaces. With two or more ligands on the atom, one search alone can miss a far lower form. "], "members": [{"member": "1", "note": "[Ca's share of the crystal] + 2 HCl + NH₃ → CaCl₂(NH₃) + H₂O.", "r²SCAN+rVV10": -0.13, "HSE06-D3(BJ)": -0.03, "rev-vdW-DF2": -0.11, "RPBE": -0.81, "ωB97M-V": -0.15}, {"member": "2", "note": "[Ca's share of the crystal] + 2 HCl + 2 NH₃ → CaCl₂(NH₃)₂ + H₂O.", "r²SCAN+rVV10": -1.13, "HSE06-D3(BJ)": -1.01, "rev-vdW-DF2": -1.05, "RPBE": -1.58, "ωB97M-V": -1.13}], "agreement": {"margin": 0.03, "all methods but RPBE": {"on_each_member's_sign": {"agree": 1, "disagree": 0, "too_close_to_tell": 1}, "on_each_pair's_order": {"agree": 1, "disagree": 0}}, "all methods": {"on_each_member's_sign": {"agree": 1, "disagree": 0, "too_close_to_tell": 1}, "on_each_pair's_order": {"agree": 1, "disagree": 0}}, "HSE06-D3(BJ) against r²SCAN+rVV10": {"on_each_member's_sign": {"agree": 1, "disagree": 0, "too_close_to_tell": 1}, "on_each_pair's_order": {"agree": 1, "disagree": 0}, "mean_difference": 0.11, "mean_absolute_difference_as_percent_of_the_mean_size": 17.5, "mean_absolute_difference_in_changes_between_members_as_percent_of_their_mean_size": 2.0}, "rev-vdW-DF2 against r²SCAN+rVV10": {"on_each_member's_sign": {"agree": 2, "disagree": 0}, "on_each_pair's_order": {"agree": 1, "disagree": 0}, "mean_difference": 0.05, "mean_absolute_difference_as_percent_of_the_mean_size": 7.9, "mean_absolute_difference_in_changes_between_members_as_percent_of_their_mean_size": 6.0}, "ωB97M-V against r²SCAN+rVV10": {"on_each_member's_sign": {"agree": 2, "disagree": 0}, "on_each_pair's_order": {"agree": 1, "disagree": 0}, "mean_difference": -0.01, "mean_absolute_difference_as_percent_of_the_mean_size": 1.6, "mean_absolute_difference_in_changes_between_members_as_percent_of_their_mean_size": 2.0}, "RPBE against r²SCAN+rVV10": {"on_each_member's_sign": {"agree": 2, "disagree": 0}, "on_each_pair's_order": {"agree": 1, "disagree": 0}, "mean_difference": -0.565, "mean_absolute_difference_as_percent_of_the_mean_size": 89.7, "mean_absolute_difference_in_changes_between_members_as_percent_of_their_mean_size": 23.0}}}]}